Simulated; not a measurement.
{"series": "Adsorption of OHx on amorphous SiO₂ with 4.1 F per nm²", "what_changes": "the number of H", "about": "These values are gathered from the members' own records, and the series may have further members that aren't given here. A pair of members is compared in the methods that have both. The methods disagree on it if two put it in opposite orders, each by more than any stated margin, and it's otherwise too close to tell if one is within that margin. Signs are counted likewise. A percentage is null where the mean size is within the margin. Agreement between methods doesn't show that they're right.", "quantities": [{"quantity": "adsorption energy, in eV", "methods_and_checks": ["Plane-wave PAW DFT, with one adsorbate in a periodic slab's cell. A learned potential proposed the poses, r²SCAN+rVV10 relaxed the best, and the other functionals took its lowest structure, which they relaxed again on metals and left as it was elsewhere, so another form may be lower in them. Each value is for the lowest structure found in which the adsorbate stays whole, counted from the clean slab and the free adsorbate, and is negative for binding. A member that reacted in every start, or in effect in its lowest structure, is missing. Reactions weren't searched for and no barrier was calculated, so a member with no remark on a lower product may be only metastable too. Members can also differ in their cell, as each one's coverage shows, and unlike surfaces in their slab's thickness and in how fully they're ended."], "members": [{"member": "O", "note": "0.7 per nm²; O bonded to the surface's Si at 1.66 Å, with 1 Si–O bond of the slab opened, reaching below the outermost atoms; counted from a metastable form of the clean slab; its class is unchecked against measurements; its own record has a doubt", "r²SCAN+rVV10": -1.6, "rev-vdW-DF2": -1.96, "RPBE-D3": -1.62, "HSE06-D3": -1.43, "ωB97M-V": -1.49}, {"member": "OH", "note": "0.7 per nm²; O bonded to the surface's Si at 1.82 Å, reaching below the outermost atoms; counted from a metastable form of the clean slab; its class is unchecked against measurements", "r²SCAN+rVV10": -0.51, "rev-vdW-DF2": -0.64, "RPBE-D3": -0.33, "HSE06-D3": -0.23, "ωB97M-V": -0.16}, {"member": "H2O", "note": "0.7 per nm²; hydrogen-bonded, reaching below the outermost atoms; counted from a metastable form of the clean slab; its class is unchecked against measurements", "r²SCAN+rVV10": -0.38, "rev-vdW-DF2": -0.32, "RPBE-D3": -0.3, "HSE06-D3": -0.33, "ωB97M-V": -0.37}], "agreement": {"margin": 0.05, "all methods": {"on_each_member's_sign": {"agree": 3, "disagree": 0}, "on_each_pair's_order": {"agree": 2, "disagree": 1}}, "rev-vdW-DF2 against r²SCAN+rVV10": {"on_each_member's_sign": {"agree": 3, "disagree": 0}, "on_each_pair's_order": {"agree": 3, "disagree": 0}, "mean_difference": -0.143, "mean_absolute_difference_as_percent_of_the_mean_size": 22.1, "mean_absolute_difference_in_changes_between_members_as_percent_of_their_mean_size": 34.4}, "RPBE-D3 against r²SCAN+rVV10": {"on_each_member's_sign": {"agree": 3, "disagree": 0}, "on_each_pair's_order": {"agree": 2, "disagree": 0, "too_close_to_tell": 1}, "mean_difference": 0.08, "mean_absolute_difference_as_percent_of_the_mean_size": 11.2, "mean_absolute_difference_in_changes_between_members_as_percent_of_their_mean_size": 16.4}, "HSE06-D3 against r²SCAN+rVV10": {"on_each_member's_sign": {"agree": 3, "disagree": 0}, "on_each_pair's_order": {"agree": 2, "disagree": 1}, "mean_difference": 0.167, "mean_absolute_difference_as_percent_of_the_mean_size": 20.1, "mean_absolute_difference_in_changes_between_members_as_percent_of_their_mean_size": 18.9}, "ωB97M-V against r²SCAN+rVV10": {"on_each_member's_sign": {"agree": 3, "disagree": 0}, "on_each_pair's_order": {"agree": 2, "disagree": 1}, "mean_difference": 0.157, "mean_absolute_difference_as_percent_of_the_mean_size": 18.9, "mean_absolute_difference_in_changes_between_members_as_percent_of_their_mean_size": 27.9}}}]}